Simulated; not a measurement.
{"formula": "RaLuF5", "space_group": "C2/c", "property": "effective masses", "method": {"name": "r²SCAN without spin–orbit coupling or phonons, as the bare bands' conductivity masses, averaged over each edge's carriers at 300 K", "program": "The DFT code and BoltzTraP2 26.3.1"}, "notes": ["A carrier's mass is the harmonic mean over directions.", "The distance to the next band is the least at one k-point, among the states within 0.1 eV of the edge.", "A density-of-states mass gives the effective density of states at 300 K, and can lie under the conductivity mass where a band isn't parabolic.", "Spin–orbit coupling on its heavy atoms can change the masses markedly.", "r²SCAN puts lutetium's filled 4f level too high, so it may form the valence top here or mix into it, where a real crystal's doesn't.", "Values are capped at 50 mₑ. A heavier mass is only rough, and the interpolation's noise can make it far too light.", "Coordinates of k are in the reciprocal axes of the conventional cell.", "The remaining notes are on the crystal's structure and ground state.", "Nearly all the compounds of Ra from which the hull is built are copies of like elements' compounds, so a missing competing phase is likelier than usual.", "r²SCAN puts Lu's filled 4f levels above fluorine's 2p band, so a fluoride's gap can be too narrow in r²SCAN. In our tests two Lu fluorides' gaps lay 1.2 to 1.3 eV under those with Y in place of Lu, against 0.2 to 0.3 in HSE06.", "The gap of a halide in r²SCAN is typically 25 to 35% too narrow, by our tests.", "With spin–orbit coupling a gap in r²SCAN is usually too narrow, so it needn't be nearer the real one than the gap without."], "caution": "Some of these results are doubtful; see the notes after them.", "values": {"electron_mass_mₑ": 0.46, "electron_masses_by_direction_mₑ": {"at 11° from [10−1]": 0.45, "along b": 0.46, "at 5° from [101]": 0.48}, "electron_density_of_states_mass_mₑ": 0.46, "effective_density_of_conduction_states_at_300_K_per_cm3": 7.7e+18, "conduction_bottom_at": "Γ", "distance_to_the_next_conduction_band_eV": 1.11, "hole_mass_mₑ": 30, "hole_masses_by_direction_mₑ": {"at 7° from [10−1]": 16, "at 9° from [101]": 28, "along b": "over 50"}, "hole_density_of_states_mass_mₑ": 23, "effective_density_of_valence_states_at_300_K_per_cm3": 2.9e+21, "valence_top_at": "Γ", "distance_to_the_next_valence_band_eV": 0.0}, "structure": {"cell": {"a": 4.479, "b": 16.232, "c": 5.894, "beta": 92.21}, "sites": [["Ra", "4e", 0, 0.1696, 0.25], ["Lu", "4e", 0, 0.4281, 0.25], ["F", "4e", 0, 0.8861, 0.25], ["F", "8f", 0.0122, 0.3211, 0.0186], ["F", "8f", 0.2234, 0.469, 0.5861]], "relaxed_in": "r²SCAN", "starting_structure": "a guess, made by putting other elements into another crystal's structure, with its cell estimated from like compounds, by learned potentials and a fit to DFT's volumes"}, "ground_state": {"method": "r²SCAN", "program": "dft", "energy_above_hull_meV_per_atom": 13, "magnetic_order": "none"}, "notes_on_the_results": {"notes": ["Holes, whose edge lies at Γ: 16.5 mₑ at 7° from [10−1], 28.5 at 9° from [101] and 200 along b, with a harmonic mean of 29.9. Their density-of-states mass, with all bands and valleys, is 23.5 mₑ. At the edge's own wavevector, the next band lies 0.04 eV lower. Among the states within 0.1 eV of the edge, that vertical distance falls to zero.", "With spin–orbit coupling the valence top is at a point near k = (0.31, 0.02, −0.23), so the holes' masses may differ from these.", "A check of the slopes at some points suggests that the interpolation makes the holes about 9% too heavy."], "on_the_method": {"known_error": "We have no test on bands as narrow as its holes', whose masses depend strongly on the functional, and whose real carriers often hop as small polarons, while in our tests the electrons' masses of 12 semiconductors were 8% off HSE06's."}}, "run_times": {"this_property": ["r²SCAN single point with band energies, 5 runs (14 atoms, 40 k-points): from 15 s (bands at 92 k-points) to 50 s (bands at 320 k-points) on 16 vCPUs (Intel Xeon), summing to 2.4 min.", "BoltzTraP2, band interpolation and Boltzmann transport (14 atoms, 15 bands, 363 irreducible k-points): 8 s on 4 vCPUs (AMD EPYC).", "Together these used 39 vCPU-minutes."]}}